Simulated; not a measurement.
{"film": "amorphous InGaZnO₄", "defect": "an oxygen vacancy", "series": "Oxygen vacancies in amorphous InGaZnO₄, from site to site", "method": "Plane-wave PAW DFT in our DFT code, at the one k-point (¼, ¼, ¼) and at the film's own fixed lattice. r²SCAN found the structures, with the middle of a smooth cutoff at 330 eV in the searches and then at 540 eV. HSE06, DD-PBE0 and HISS are single points at those structures, at 510 eV. DD-PBE0 has 1/ε∞ = 0.276 of exact exchange, by the film's calculated ε∞, and HISS is a double range-separated hybrid. An even number of electrons was relaxed without spin, and then tested for a lower magnetic state in r²SCAN, but in the hybrids only at saddles with a narrow gap. \"HSE06, relaxed\" is no single point, but has each structure converged again in HSE06. At each charge DFT relaxed starting structures about the site, and for a full shell that stayed there a learned potential proposed more. The lowest form at the site was taken, which needn't be the lowest in the cell. Where hops were searched, it then settled, step by step, into any lower minimum that it reaches with its electrons kept, either over less than 0.2 eV or, if that minimum is no hop away, by a way no higher than its lowest hop. Values are for the settled form unless they say otherwise. A vacancy lies at that O site of the perfect film which is left over when all O are matched to those by the least movement, so it can move while trapped electrons stay on some of the same metals. An ionised one often settles at another site, and its main level then includes that move. Annealing, which wasn't done, would let an ionised one find lower sites and the glass close up further about it, and so raise its levels. A hop moves an O or H by over 1.5 Å to another site, or changes what an H is bonded to. It keeps any trapped electrons at every minimum and saddle on its way, and in r²SCAN has a barrier back of at least 0.15 eV. Its barrier is r²SCAN's highest saddle over the start, with no zero-point energy or correction for images. Where it has several, those within 0.1 eV of that one were tested too, and some lower ones, as where its prefactor is large. Its rate adds the waiting time over any of them that lengthens the wait by a quarter or more in some method. An untested one may still be the slowest. A rate is along that one way, and counts no time in any minimum but the start. A hop's end may fall further. A single hop may be undone, so these aren't the activation energies of diffusion. Climbing-image nudged elastic bands (NEBs) ran towards the likeliest neighbouring minima. A saddle was sought at each hump, and any that converged was relaxed down both sides, until saddles, or NEBs with no hump, joined the two ends, or a few rounds had run. The lowest hops found are given, with each sort of end in turn. Rates are from harmonic transition-state theory with quantum modes and no thermal expansion, times Skodje and Truhlar's tunnelling factor for a parabolic barrier. A prefactor is one saddle's rate divided by exp(−barrier/kT), so it includes the zero-point energy, which the barrier leaves out. Every method's rate has r²SCAN's prefactor, in which any other mode within 15 cm⁻¹ of zero counts as 15. The modes are the whole cell's, at the lower cutoff. Structures and charges are r²SCAN's. In, Ga and Zn count as bonded to O within 2.65, 2.35 and 2.5 Å, and to H within 2.45, 2.2 and 2.25. A bond to O is broken or made if it passes that by 0.15 Å on both sides. Coordinates are in Å from the O, the vacant site, the H or the middle of two H.", "film's_making": "The film is modelled by 8 cubic, periodic and stoichiometric cells of 168 atoms, with no surface and no hydrogen of their own. A learned potential cooled each from a melt, at 10 K/ps from 1,900 to 700 K, at no pressure. r²SCAN relaxed the cells to zero pressure, though a cube keeps a shear stress of about 1 GPa, and aged them: it put a vacancy (neutral, and +2) or a proton at each O, or a hydride beside each metal atom, relaxed, undid that and relaxed again, and kept any form that was over 0.04 eV lower with no O–O or metal–metal bond. A wider search can still find lower ones. A sputtered or ALD film isn't made so, and its structure may differ.", "known_errors": "At 34 sites r²SCAN's search was repeated with twice the effort and another seed. Of their 50 lowest barriers, 37 stayed within 0.05 eV. The rest moved by a median of 24%, and three several-fold, mostly as the defect began in another form. At the full cutoff and with opposite finite differences, 12 hops' r²SCAN prefactors moved by 0.08 of a decade (root mean square; 20%), but the harmonic approximation itself wasn't tested. Converged again in cells eight times as large, in r²SCAN at the lower cutoff, 61 barriers moved by 0.10 eV (root mean square; 12% of their mean), and most where the defect rearranges the film widely. Nine more had saddles whose filled level lay over r²SCAN's conduction edge or within 0.3 eV of it, and at least four of those ionised. Even with their electrons kept at the defect, the nine fell by 25% on average (17% in HSE06 at those structures), and two by over 75%. At the same structures, 31 r²SCAN barriers differed in VASP by 0.05 eV (root mean square; 6%). Against the RPA at the same structures, 36 barriers of defects with H were on average 12% lower in r²SCAN, and 7 to 8% in HSE06 and DD-PBE0, while HISS's scattered by 12%. For 24 of bare vacancies, the root mean square difference was 5% in HSE06 and DD-PBE0, 10% in r²SCAN and 14% in HISS. ", "lab_check": "We found no measured barrier or rate that is known to be this defect's, so these values are unchecked. Models of films' anneals and transistors' drift that were built on like calculations have missed their tests against measurements.", "cell": {"atoms": "In24 Ga24 Zn24 O96", "side_Å": 12.93, "film's_density_g/cm³": 5.84}, "site": "cell 1, site 98 (InGaZn), an O that was chosen at random, apart from its cell's others", "charges": [{"charge": "+2", "start": {"vacant_O_site_in_the_perfect_film,_which_isn't_the_chosen_one": {"its_metals_(and_how_many_O_each_has)": "Ga at 1.86 Å (4 O), Zn at 2.18 Å (4 O), In at 2.26 Å (6 O), In at 2.29 Å (5 O)", "Bader_charge_e": -1.3, "electron's_potential_energy_over_the_mean_at_O_eV": 0.02}}, "search": "20 relaxations at neighbouring places, 54 NEBs and 60 saddles", "hops": [{"hop": "the vacancy moves", "saddles_on_the_way": 2, "film's_change": {"furthest_move": "O by 1.98 Å", "move_over_0.5_Å": "9 O and 2 Zn", "bonds_broken": "3 In–O, 2 Ga–O and 3 Zn–O", "bonds_made": "2 Ga–O and 4 Zn–O"}, "saddle": {"its_unstable_mode_moves_most": "O", "moving_O's_metals": "In at 2.06 Å (6 O), In at 2.13 Å (5 O)", "atoms_within_3.5_Å_of_the_moving_O_xyz": "O 0.00 0.00 0.00; In 0.21 2.03 -0.30; In 1.10 -1.61 -0.85; Zn -2.68 -0.04 -0.16; Ga -0.89 -2.03 1.65; O 0.57 -2.77 0.80; In 2.10 0.96 1.88; O 0.38 2.28 1.90; Zn -0.96 1.03 2.65; O -2.50 -1.64 0.84; O -2.58 1.07 1.42; O 2.80 1.65 0.09; O -0.60 -0.86 3.10; O 2.53 -0.63 -1.97; O 1.24 2.42 -2.14", "imaginary_wavenumber_cm⁻¹": 108}, "end": {"metals_about_the_emptied_site": "In2GaZn"}, "end_over_the_start_eV": {"r²SCAN": -0.74, "HSE06": -0.92, "DD-PBE0": -0.98, "HISS": -1.25, "HSE06, relaxed": -0.92}, "barrier_eV": {"r²SCAN": 0.32, "HSE06": 0.35, "DD-PBE0": 0.35, "HISS": 0.37, "HSE06, relaxed": 0.35}, "barrier's_range_across_methods": {"eV": 0.05, "percent_of_their_mean": 15}, "repeats": [{"method": "r²SCAN in VASP 6.6.1, with its usual PAW potentials (In_d, Ga_d, Zn, O and H), at 600 eV and at the same k-point and structures. Where a filled level lies within 0.5 eV of the conduction edge, the lower of a singlet and a triplet is taken. A charged cell's PBEsol start warns of BRMIX, as it begins from neutral atoms.", "barrier_eV": 0.34}], "zero-point_change_eV": -0.02, "other_saddles_that_slow_it": [{"over_r²SCAN's_highest_eV": {"r²SCAN": -0.08, "HSE06": -0.07, "DD-PBE0": -0.07, "HISS": -0.08}, "imaginary_wavenumber_cm⁻¹": 119, "zero-point_change_eV": -0.02, "prefactor_THz": {"100 °C": 20.0, "250 °C": 19.0, "400 °C": 19.0}}], "rates": {"100 °C": {"prefactor_THz": 22.0, "log10_of_the_rate_per_second": {"r²SCAN": 9.0, "HSE06": 8.5, "DD-PBE0": 8.5, "HISS": 8.3, "HSE06, relaxed": 8.6}, "range_in_decades": 0.7}, "250 °C": {"prefactor_THz": 22.0, "log10_of_the_rate_per_second": {"r²SCAN": 10.2, "HSE06": 9.9, "DD-PBE0": 9.8, "HISS": 9.7, "HSE06, relaxed": 9.9}, "range_in_decades": 0.5}, "400 °C": {"prefactor_THz": 22.0, "log10_of_the_rate_per_second": {"r²SCAN": 10.8, "HSE06": 10.6, "DD-PBE0": 10.6, "HISS": 10.4, "HSE06, relaxed": 10.6}, "range_in_decades": 0.4}}, "notes": ["Its rates count the other saddle given too, while the barrier and the prefactor beside them are those of r²SCAN's highest alone. A height over it is from single points at both saddles, as the search left them, with spin tested only at a narrow gap. Relaxed HSE06 takes HSE06's."]}, {"hop": "the vacancy moves", "saddles_on_the_way": 2, "film's_change": {"furthest_move": "O by 1.91 Å", "move_over_0.5_Å": "3 O and 1 Ga", "bonds_broken": "2 In–O, 1 Ga–O and 1 Zn–O", "bonds_made": "1 In–O, 1 Ga–O and 2 Zn–O"}, "saddle": {"its_unstable_mode_moves_most": "O", "moving_O's_metals": "Ga at 1.80 Å (4 O), Ga at 1.84 Å (4 O)", "atoms_within_3.5_Å_of_the_moving_O_xyz": "O 0.00 0.00 0.00; Ga -0.86 -0.86 -1.32; Ga -0.77 0.91 1.40; Zn 0.80 -1.28 2.01; O 2.29 -0.66 0.94; Ga 0.86 2.32 -0.65; O -0.28 2.57 0.88; O -2.52 0.12 -1.20; O 0.18 0.45 2.94; O 1.70 -1.61 -1.96; O 1.99 1.48 -1.82; O -2.56 0.56 1.67; O -0.57 -0.22 -3.06; O -1.19 -1.95 2.22; Zn 1.39 0.04 -2.97; O -1.49 -2.58 -1.38; Ga 2.92 -1.44 -0.61", "imaginary_wavenumber_cm⁻¹": 124}, "end": {"metals_about_the_emptied_site": "In2GaZn"}, "end_over_the_start_eV": {"r²SCAN": -0.13, "HSE06": -0.17, "DD-PBE0": -0.18, "HISS": -0.16, "HSE06, relaxed": -0.19}, "barrier_eV": {"r²SCAN": 0.42, "HSE06": 0.34, "DD-PBE0": 0.32, "HISS": 0.31, "HSE06, relaxed": 0.33}, "barrier's_range_across_methods": {"eV": 0.11, "percent_of_their_mean": 31}, "zero-point_change_eV": 0.03, "other_saddles_that_slow_it": [{"over_r²SCAN's_highest_eV": {"r²SCAN": -0.09, "HSE06": -0.06, "DD-PBE0": -0.05, "HISS": -0.03}, "imaginary_wavenumber_cm⁻¹": 109, "zero-point_change_eV": 0.01, "prefactor_THz": {"100 °C": 2.1, "250 °C": 2.2, "400 °C": 2.3}}], "rates": {"100 °C": {"prefactor_THz": 1.1, "log10_of_the_rate_per_second": {"r²SCAN": 6.4, "HSE06": 7.5, "DD-PBE0": 7.6, "HISS": 7.8, "HSE06, relaxed": 7.6}, "range_in_decades": 1.4}, "250 °C": {"prefactor_THz": 1.4, "log10_of_the_rate_per_second": {"r²SCAN": 8.1, "HSE06": 8.8, "DD-PBE0": 8.9, "HISS": 9.1, "HSE06, relaxed": 8.9}, "range_in_decades": 1.0}, "400 °C": {"prefactor_THz": 1.5, "log10_of_the_rate_per_second": {"r²SCAN": 9.0, "HSE06": 9.6, "DD-PBE0": 9.6, "HISS": 9.7, "HSE06, relaxed": 9.6}, "range_in_decades": 0.7}}, "notes": ["Its rates count the other saddle given too, while the barrier and the prefactor beside them are those of r²SCAN's highest alone. A height over it is from single points at both saddles, as the search left them, with spin tested only at a narrow gap. Relaxed HSE06 takes HSE06's."]}, {"hop": "the vacancy moves", "saddles_on_the_way": 2, "film's_change": {"furthest_move": "O by 1.67 Å", "move_over_0.5_Å": "4 O and 2 Zn", "bonds_broken": "2 In–O, 1 Ga–O and 4 Zn–O", "bonds_made": "1 In–O, 1 Ga–O and 3 Zn–O"}, "saddle": {"its_unstable_mode_moves_most": "O", "moving_O's_metals": "Ga at 1.82 Å (4 O), Zn at 1.89 Å (4 O), Zn at 2.39 Å (5 O)", "atoms_within_3.5_Å_of_the_moving_O_xyz": "O 0.00 0.00 0.00; Ga 0.60 -0.03 -1.72; Zn -0.59 -1.00 1.49; Zn -0.80 2.25 -0.12; O 0.65 1.82 -1.83; In 2.19 1.11 1.24; O 0.67 2.51 1.16; O -0.42 0.17 3.04; O -0.21 -1.15 -2.90; O -2.77 -0.56 1.45; In -3.21 -0.60 -0.68; O 2.64 -0.84 1.91; O 2.37 -0.38 -2.47; O -2.06 2.33 1.49; Zn -0.41 2.08 2.78", "imaginary_wavenumber_cm⁻¹": 116}, "end": {"metals_about_the_emptied_site": "InGaZn2"}, "end_over_the_start_eV": {"r²SCAN": 0.24, "HSE06": 0.26, "DD-PBE0": 0.25, "HISS": 0.2, "HSE06, relaxed": 0.25}, "barrier_eV": {"r²SCAN": 0.57, "HSE06": 0.6, "DD-PBE0": 0.6, "HISS": 0.59, "HSE06, relaxed": 0.59}, "barrier's_range_across_methods": {"eV": 0.03, "percent_of_their_mean": 5}, "zero-point_change_eV": -0.01, "rates": {"100 °C": {"prefactor_THz": 18.0, "log10_of_the_rate_per_second": {"r²SCAN": 5.6, "HSE06": 5.1, "DD-PBE0": 5.2, "HISS": 5.2, "HSE06, relaxed": 5.3}, "range_in_decades": 0.4}, "250 °C": {"prefactor_THz": 20.0, "log10_of_the_rate_per_second": {"r²SCAN": 7.8, "HSE06": 7.5, "DD-PBE0": 7.5, "HISS": 7.6, "HSE06, relaxed": 7.6}, "range_in_decades": 0.3}, "400 °C": {"prefactor_THz": 21.0, "log10_of_the_rate_per_second": {"r²SCAN": 9.0, "HSE06": 8.8, "DD-PBE0": 8.8, "HISS": 8.9, "HSE06, relaxed": 8.9}, "range_in_decades": 0.2}}}]}, {"charge": "0", "start": {"vacant_O_site_in_the_perfect_film": {"its_metals_(and_how_many_O_each_has)": "Ga at 1.89 Å (5 O), Zn at 1.95 Å (4 O), In at 2.12 Å (6 O)", "Bader_charge_e": -1.3, "electron's_potential_energy_over_the_mean_at_O_eV": -0.01}, "trapped_electrons": {"of_the_highest_filled_level": "Zn with 3 O has 17% (and gains 0.41 e), Ga with 4 O has 15% (and gains 0.49 e), In with 5 O has 9% (and gains 0.30 e)", "closest_of_those_metals": "Zn–Ga at 2.91 Å, against 3.31 in the perfect film"}}, "search": "14 relaxations at neighbouring places, 14 NEBs and 15 saddles", "ionising": "It can give electrons to the conduction band. In r²SCAN the lowest such way found has its top 0.23 eV over the start. That is only an upper bound, and has no rate, since the band lies well over its true edge at this k-point.", "hops": "None with a converged saddle and its electrons trapped all the way was found within about 3.5 eV, which doesn't show that there is none."}], "note_on_the_runs": "A run of rough relaxations has up to four, with the time of all and the steps of the longest.", "run_times": ["rough r²SCAN relaxations of a search, in our DFT code, 11 runs (167 atoms): 76 to 297 s each on 8 vCPUs (AMD EPYC).", "rough r²SCAN bands, with their saddles and descents, in our DFT code, 68 runs (167 atoms): 92 to 1,514 s each on 8 vCPUs (AMD EPYC, Intel Xeon).", "r²SCAN saddle search and single point, in our DFT code, 4 runs (167 atoms): 264 to 372 s each on 8 vCPUs (AMD EPYC).", "single points in HSE06, DD-PBE0, HISS, with the search for lower states, in our DFT code, 6 runs (167 atoms): 37 to 49 s each on one H200.", "HSE06 saddle search and single point, in our DFT code, 3 runs (167 atoms): 26 to 30 s each on one H200.", "r²SCAN relaxation and single point, in our DFT code, 3 runs (167 atoms): 239 to 278 s each on 8 vCPUs (AMD EPYC).", "HSE06 relaxation and single point, in our DFT code, 3 runs (167 atoms): 20 to 33 s each on one H200.", "the whole cell's rough r²SCAN force constants, by finite differences, in our DFT code, 4 runs (167 atoms): 165 to 202 s each on one H200.", "the whole cell's rough r²SCAN force constants, by finite differences, in our DFT code, 2 runs (167 atoms): 175 to 184 s each on one H100.", "single points in r²SCAN, HSE06, DD-PBE0, HISS, with the search for lower states, in our DFT code, 4 runs (167 atoms): 40 to 55 s each on one H100."]}